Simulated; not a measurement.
{"property": "structure and energy of a dislocation's core", "host": "BAs", "host_structure": "zinc-blende", "dislocation": "Frank partial of vacancy type", "burgers_vector": "1/3⟨111⟩, 2.76 Å long", "line": "⟨110⟩", "fault_plane": "{111}", "form": "a bonding that a classical potential proposed", "series": "The Frank partial of vacancy type by host and by form, and the dislocations of BAs.", "cell": "A periodic cell of 312 atoms, 6.8 Å long along the line, has two straight dislocations of opposite sign, joined by a ribbon of intrinsic stacking fault. Each lies 17 Å from the nearest other, and the cell was strained to cancel its mean stress, except along the line. The two cores are chemically unlike, and can carry opposite charges, which shifts each one's electrostatic potential.", "method": "Plane-wave PAW DFT, at 0 K, with no vibrations or spin–orbit coupling. Every run has a cutoff of 330 eV (the middle of its fade, and below the program's default for many elements), with the DFT code's larger frozen core for As, and Gaussian smearing of 0.01 eV. r²SCAN relaxed the structures, at its own lattice. The values in HSE06 and a dielectric-dependent r²SCAN hybrid (10.7% exact exchange, which is 1/ε∞ in r²SCAN) are single points on those. Each supercell's energy follows the DFT code's search for lower electronic states, magnetic ones included. Forces are under 0.005 eV/Å on a 1×1×2 k-mesh that is shifted by a quarter step. The final energies and bands are on Γ-centred meshes, of 1×1×6 in r²SCAN, and 1×1×4 in HSE06 and the dielectric-dependent r²SCAN hybrid.", "search": "Classical potentials, fitted to other crystals of this sort or to this one, relaxed 7346 starts from elasticity, some after heating. DFT relaxed 3 of their low or well-known forms. The learned potential PET-MAD then relaxed 320 random leaps from the lowest, and DFT relaxed 2 of its other forms. Only neutral, stoichiometric cells of this period were tried.", "definition": "Energies are for each Å of one dislocation, as the mean of the two. The excess is over the same atoms in the perfect crystal, and depends on this cell. The core's energy is that less the array's anisotropic elastic energy and the fault's, such that a lone dipole of width d along x has 2 E_core + 2 K ln(d/b) + γd. So it depends on the choice of b as the core's radius. The excess volume is the cell's over the crystal's for the same atoms, at the crystal's length along the line. Forms are compared by the core's energy, with r²SCAN's elastic and fault energies in every method.", "known_errors": "This kind of calculation missed its check against measurements. Only 4 of 11 HSE06 level depths were within a factor of 1.5 (median error 61%), and those of partials in CdTe, ZnSe and GaN, which charge each other in these cells, were 680–850% too deep. r²SCAN matched 9 of 11 imaged forms, no better than guessing, missing AlN's edge and GaN's mixed core. Two spacings in CdTe were 1% and 11% too wide. Energies and bond lengths are unchecked. For the lowest forms of 12 partials and Lomer dislocations, a cell with 1.8 times the atoms changed the core's energy by 0.005 eV/Å (2%) on average, and the array's HSE06 gap by 0.05 eV (5%). Split and metallic cores can change several times as much. In 19 random cases, twice as many leaps from another seed found a lower form twice, by up to 0.015 eV/Å (4%), and once missed the first search's, by 0.07 eV/Å (12%). In 58 tests of r²SCAN, PBEsol and RPBE on small cells, these settings gave forces within 0.5% of those at 600 eV with the default cores.", "excess_energy_eV_per_ang": {"r²SCAN": 1.895, "HSE06": 1.945, "dielectric-dependent r²SCAN hybrid": 1.962}, "agreement": "They span 0.067 eV/Å, or 3% of their mean size.", "in_r²SCAN": {"core_energy_eV_per_ang": 1.444, "elastic_energy_eV_per_ang": 0.417, "prefactor_K_eV_per_ang": 0.612, "fault_energy_mJ_per_m2": 59, "excess_volume_ang3_per_ang": 2.6, "crystal": {"lattice_ang": {"a": 4.785}, "stiffness_GPa": {"C11": 289, "C12": 66, "C44": 157}}}, "forms": {"energy_over_r²SCAN's_lowest_form_eV_per_ang": {"a bonding that a classical potential proposed, split or spread over 6 Å": {"r²SCAN": 0.0, "HSE06": 0.0, "dielectric-dependent r²SCAN hybrid": 0.0}, "a bonding that a classical potential proposed": {"r²SCAN": 0.301, "HSE06": 0.313, "dielectric-dependent r²SCAN hybrid": 0.312}, "5/7 ring, with every atom fourfold (rings as seen along the line)": {"r²SCAN": 0.379, "HSE06": 0.398, "dielectric-dependent r²SCAN hybrid": 0.398}}, "agreement": "No method puts another form more than 0.005 eV/Å below r²SCAN's lowest.", "caution": "Some of these results are doubtful; see the notes after them.", "notes_on_the_results": {"caution": ["The forms' two cores ended from 18 to 21 Å apart along x. The elastic term makes up for that only roughly: one 60° core of Si differed by 0.06 eV/Å (18%) between 17 and 21 Å."]}}, "Kohn_Sham_levels": {"about": "In eV above the perfect crystal's valence edge, as the potential at the atoms farthest from the cores places it, and at the mesh's k-points. Each lowest_empty_level includes any fall that r²SCAN finds on a mesh with 3×3 points across the line, which catches valleys away from Γ. They include the shifts from the array's strain and its fault. Where has_gap is false, bands overlap or are partly filled. bands has up to four filled and four empty ones that reach into the gap (in a magnetic cell each is one spin's), each as its lowest and highest level, its filling, and at its end nearest mid-gap its shares within 2.3 bonds of the B core and the As core (where an even spread gives 0.12).", "r²SCAN": {"crystal's_gap": 1.4, "highest_filled_level": 0.62, "lowest_empty_level": 0.77, "has_gap": true}, "HSE06": {"crystal's_gap": 1.84, "highest_filled_level": 0.82, "lowest_empty_level": 1.15, "has_gap": true, "sum_of_the_moments'_sizes_muB": 0.4, "bands": [[0.06, 0.81, 1.0, 0.0, 0.86], [0.06, 0.82, 1.0, 0.0, 0.86], [1.15, 1.49, 0.0, 0.0, 0.85], [1.16, 1.49, 0.0, 0.0, 0.85], [1.43, 1.72, 0.0, 0.08, 0.17], [1.43, 1.72, 0.0, 0.08, 0.17]]}, "dielectric-dependent r²SCAN hybrid": {"crystal's_gap": 1.9, "highest_filled_level": 0.7, "lowest_empty_level": 1.23, "has_gap": true, "sum_of_the_moments'_sizes_muB": 0.46}}, "structure_in_r²SCAN": {"about": "z is along the line, and y normal to {111}. The atoms nearest to a core are given as element, x, y and z in Å from its middle, and Löwdin charge in e (less the cell's mean). Atoms count as bonded within 1.2 times the crystal's bond, and like ones that share no unlike neighbour within 1.22 times their covalent radii's sum and 1.4 bonds (1.5 if both lack a neighbour). A core is named after the element of most of its oddly bonded atoms.", "cell_ang": [[18.75, -17.91, -1.76], [16.79, 17.91, 1.57], [0.0, 0.0, 6.77]], "B core": {"period_ang": 6.77, "in_6.77_ang_of_line": {"rings_of_3_4_5_or_7_atoms": {"5": 3, "7": 3}, "atoms_without_their_four_usual_neighbours": {"As bonded to 3 B": 1, "B bonded to 1 As and 2 B": 1, "B bonded to 2 As and 1 B": 2, "B bonded to 2 As and 2 B": 1}}, "shortest_and_longest_bonds_ang": {"B–As": [1.94, 2.42], "B–B": [1.59, 1.7]}, "least_and_greatest_bond_angle_deg": [80, 142], "least_and_greatest_Voronoi_volume_percent_over_the_crystal's": [-21.0, 21.0], "electron's_potential_energy_around_it_over_the_far_atoms'_eV": 0.05, "atoms": ["B -0.13 0.18 4.87 -0.09", "B 0.30 -0.31 2.86 -0.26", "B -0.12 0.94 6.36 -0.38", "B -0.31 1.05 3.42 -0.51", "As 1.85 -0.57 6.76 0.38", "As -1.08 -1.64 1.96 0.57", "As -1.16 -1.63 5.19 0.57", "As -2.10 0.75 0.12 0.64", "As 2.16 -0.84 3.32 0.53", "B -2.08 -1.21 0.19 -0.63", "As -2.29 0.77 3.50 0.68", "B -2.27 -1.22 3.54 -0.63", "B 2.93 0.10 5.07 -0.50", "As 0.05 2.95 6.74 0.58", "As -0.01 3.00 3.40 0.63", "B 3.01 0.11 1.64 -0.50", "B -3.06 1.45 1.77 -0.64", "B -3.08 1.43 5.21 -0.64", "B 1.93 -2.99 0.04 -0.50", "B 2.05 -3.04 3.42 -0.52", "B -0.91 -3.63 5.15 -0.58", "B -0.93 -3.64 1.82 -0.60", "As 2.94 2.38 5.07 0.51", "As 2.95 2.38 1.71 0.52", "B 2.03 3.29 3.39 -0.55", "B -0.92 3.76 1.70 -0.58", "B 2.06 3.29 0.01 -0.55", "B -0.93 3.81 5.10 -0.59"]}, "As core": {"period_ang": 3.38, "in_6.77_ang_of_line": {"rings_of_3_4_5_or_7_atoms": {"5": 4, "7": 6}, "atoms_without_their_four_usual_neighbours": {"As bonded to 2 As and 2 B": 4}}, "shortest_and_longest_bonds_ang": {"B–As": [1.96, 2.35], "As–As": [2.39, 2.53]}, "least_and_greatest_bond_angle_deg": [80, 144], "least_and_greatest_Voronoi_volume_percent_over_the_crystal's": [-11.2, 17.3], "electron's_potential_energy_around_it_over_the_far_atoms'_eV": 0.01, "atoms": ["As 0.86 0.49 4.79 0.30", "As 0.86 0.49 1.40 0.30", "B -0.92 0.96 0.11 -0.55", "B -0.93 0.96 3.49 -0.55", "As -1.89 0.08 1.78 0.50", "As -1.90 0.08 5.17 0.50", "As 1.71 -1.08 3.19 0.37", "As 1.72 -1.08 6.58 0.37", "B -1.69 -2.27 1.71 -0.51", "B -1.69 -2.27 5.09 -0.51", "B 2.52 1.72 4.90 -0.64", "B 2.53 1.73 1.51 -0.64", "As -0.79 3.13 6.76 0.53", "As -0.79 3.13 3.38 0.53", "As -0.75 -3.17 0.00 0.53", "As -0.75 -3.17 3.38 0.53", "B 1.32 -3.02 3.35 -0.59", "B 1.32 -3.02 6.73 -0.59", "B 3.64 -0.70 3.26 -0.68", "B 3.64 -0.70 6.64 -0.68", "As 3.56 1.27 3.22 0.67", "As 3.56 1.27 6.60 0.67", "B -3.86 0.71 1.74 -0.58", "B -3.86 0.71 5.12 -0.58"]}}, "run_times": ["r²SCAN relaxations of a clean dipole's atoms and cell, in the DFT code, 3 runs (308 to 312 atoms): 699 to 872 s each on 8 vCPUs (AMD EPYC).", "r²SCAN band edges of a clean dipole, in the DFT code, 2 runs (312 atoms): 35 to 45 s each on 16 vCPUs (AMD EPYC).", "r²SCAN band edges of a clean dipole, in the DFT code (312 atoms): 17 s on one H200.", "r²SCAN single point of a clean dipole, with a search for lower electronic states, in the DFT code (312 atoms): 623 s on 16 vCPUs (AMD EPYC).", "HSE06 single point of a clean dipole, with a search for lower electronic states, in the DFT code (312 atoms): 50 s on one H100.", "dielectric-dependent r²SCAN hybrid single point of a clean dipole, with a search for lower electronic states, in the DFT code (312 atoms): 62 s on one H200.", "r²SCAN relaxations of the stacking fault alone, in the DFT code (12 atoms): 36 s on 8 vCPUs (AMD EPYC).", "a search for other forms of the cores, with the learned potential PET-MAD, 2 runs (308 to 312 atoms): 408 to 667 s each on 16 vCPUs (AMD EPYC, Intel Xeon).", "r²SCAN single point of the perfect supercell, with a search for lower electronic states, in the DFT code (336 atoms): 161 s on 16 vCPUs (AMD EPYC).", "HSE06 single point of the perfect supercell, with a search for lower electronic states, in the DFT code (336 atoms): 26 s on one H200.", "dielectric-dependent r²SCAN hybrid single point of the perfect supercell, with a search for lower electronic states, in the DFT code (336 atoms): 33 s on one H100."]}